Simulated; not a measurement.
{"series": "Selective deposition: HfCp₂Cl₂ [dichlorobis(cyclopentadienyl)hafnium] on a layer of SiMe₃(NMe₂) [(dimethylamino)trimethylsilane] on each surface", "what_changes": "the surface", "about": "These values are gathered from the members' own records, and the series may have further members that aren't given here. A pair of members is compared in the methods that have both. The methods disagree on it if two put it in opposite orders, each by more than any stated margin, and it's otherwise too close to tell if one is within that margin. Signs are counted likewise. A percentage is null where the mean size is within the margin. Agreement between methods doesn't show that they're right.", "quantities": [{"quantity": "the whole precursor's adsorption energy on the full layer, in eV", "methods_and_checks": ["Plane-wave PAW DFT on slabs in the DFT code. Learned potentials proposed the structures, r²SCAN+rVV10 converged them, and any other method is a single point on those. Energies have no zero-point terms. Each member has the fastest of its searched reactions, by transition-state theory at 250 °C and 10 Pa, so the sort can change along the series. A product can fall back until its by-product leaves, or until a further step uses it up, which is assumed to take a second. An H atom that splits off an arriving molecule on a metal is assumed not to return. The layer is one packing in a small periodic cell, on an ideal slab, and a missing molecule repeats in every cell. A real layer has a range of gaps, and boundaries and dirt, and can spread aside to make room. A co-reactant can also change it, as by hydrolysing a silane's remaining ligands. So these numbers don't say whether a real film grows. No barrier in a layer has been checked against a measurement. Forty cases on layers were searched again, from another seed and with twice the effort. In r²SCAN+rVV10, 76 bound states moved by 0.06 eV on average (5% of the binding), and three were lower by 0.2 to 0.9 eV. 126 reactions' tops moved by 0.15 eV (13% of their mean distance from the gas's level): 12 were lower by 0.2 to 1.3 eV, and 14 higher by 0.2 to 1.0. So the fastest rate at 250 °C moved over a hundredfold on 17 of 75 faces. Both searches share their potentials and their rules for sites, and can miss the same path. These are calculated steps on ideal slabs, and no forecast of whether or where a film grows, even where the methods agree. A rule that we built on such steps called 22 of 50 published cases of selective deposition rightly (44%), where always saying “no selectivity” gets 25."], "members": [{"member": "amorphous HfO₂ with 6.7 OH per nm²", "r²SCAN+rVV10": -0.79, "rev-vdW-DF2": -0.66, "optB88-vdW": -1.04, "HSE06-D3(BJ)": -0.95, "ωB97M-V": -0.95}, {"member": "amorphous SiO₂ with 4.1 OH per nm²", "r²SCAN+rVV10": -0.63, "rev-vdW-DF2": -0.55, "optB88-vdW": -0.85, "HSE06-D3(BJ)": -0.73, "ωB97M-V": -0.76}, {"member": "bare Ru(0001)", "r²SCAN+rVV10": -0.57, "rev-vdW-DF2": -0.49, "optB88-vdW": -0.71}, {"member": "bare W(110)", "r²SCAN+rVV10": -0.56, "rev-vdW-DF2": -0.5, "optB88-vdW": -0.76}], "agreement": {"margin": 0.1, "all methods": {"on_each_member's_sign": {"agree": 4, "disagree": 0}, "on_each_pair's_order": {"agree": 3, "disagree": 0, "too_close_to_tell": 3}}, "rev-vdW-DF2 against r²SCAN+rVV10": {"on_each_member's_sign": {"agree": 4, "disagree": 0}, "on_each_pair's_order": {"agree": 3, "disagree": 0, "too_close_to_tell": 3}, "mean_difference": 0.0875, "mean_absolute_difference_as_percent_of_the_mean_size": 13.7, "mean_absolute_difference_in_changes_between_members_as_percent_of_their_mean_size": 28.0}, "optB88-vdW against r²SCAN+rVV10": {"on_each_member's_sign": {"agree": 4, "disagree": 0}, "on_each_pair's_order": {"agree": 3, "disagree": 0, "too_close_to_tell": 3}, "mean_difference": -0.202, "mean_absolute_difference_as_percent_of_the_mean_size": 31.8, "mean_absolute_difference_in_changes_between_members_as_percent_of_their_mean_size": 46.7}, "HSE06-D3(BJ) against r²SCAN+rVV10": {"on_each_member's_sign": {"agree": 2, "disagree": 0}, "on_each_pair's_order": {"agree": 1, "disagree": 0}, "mean_difference": -0.13, "mean_absolute_difference_as_percent_of_the_mean_size": 18.3, "mean_absolute_difference_in_changes_between_members_as_percent_of_their_mean_size": 37.5}, "ωB97M-V against r²SCAN+rVV10": {"on_each_member's_sign": {"agree": 2, "disagree": 0}, "on_each_pair's_order": {"agree": 1, "disagree": 0}, "mean_difference": -0.145, "mean_absolute_difference_as_percent_of_the_mean_size": 20.4, "mean_absolute_difference_in_changes_between_members_as_percent_of_their_mean_size": 18.7}}}, {"quantity": "the energy of the fastest reaction's top on the full layer, from the reactants, in eV", "methods_and_checks": ["Plane-wave PAW DFT on slabs in the DFT code. Learned potentials proposed the structures, r²SCAN+rVV10 converged them, and any other method is a single point on those. Energies have no zero-point terms. Each member has the fastest of its searched reactions, by transition-state theory at 250 °C and 10 Pa, so the sort can change along the series. A product can fall back until its by-product leaves, or until a further step uses it up, which is assumed to take a second. An H atom that splits off an arriving molecule on a metal is assumed not to return. The layer is one packing in a small periodic cell, on an ideal slab, and a missing molecule repeats in every cell. A real layer has a range of gaps, and boundaries and dirt, and can spread aside to make room. A co-reactant can also change it, as by hydrolysing a silane's remaining ligands. So these numbers don't say whether a real film grows. No barrier in a layer has been checked against a measurement. Forty cases on layers were searched again, from another seed and with twice the effort. In r²SCAN+rVV10, 76 bound states moved by 0.06 eV on average (5% of the binding), and three were lower by 0.2 to 0.9 eV. 126 reactions' tops moved by 0.15 eV (13% of their mean distance from the gas's level): 12 were lower by 0.2 to 1.3 eV, and 14 higher by 0.2 to 1.0. So the fastest rate at 250 °C moved over a hundredfold on 17 of 75 faces. Both searches share their potentials and their rules for sites, and can miss the same path. These are calculated steps on ideal slabs, and no forecast of whether or where a film grows, even where the methods agree. A rule that we built on such steps called 22 of 50 published cases of selective deposition rightly (44%), where always saying “no selectivity” gets 25."], "members": [{"member": "amorphous HfO₂ with 6.7 OH per nm²", "note": "O–H* + HfCp₂Cl₂ → O–Hf(C₅H₅)₂Cl* + HCl. Somewhere on its path other bonds changed too, or an inhibitor was pushed up.", "r²SCAN+rVV10": 1.19, "rev-vdW-DF2": 1.29, "optB88-vdW": 0.84, "HSE06-D3(BJ)": 1.02, "ωB97M-V": 1.01}, {"member": "amorphous SiO₂ with 4.1 OH per nm²", "note": "O–[C₃H₉Si]* + HfCp₂Cl₂ → O–Hf(C₅H₅)₂Cl* + [C₃H₉Si]Cl, where the inhibitor's group is in square brackets.", "r²SCAN+rVV10": 2.14, "rev-vdW-DF2": 2.29, "optB88-vdW": 1.87, "HSE06-D3(BJ)": 2.19, "ωB97M-V": 1.78}, {"member": "bare Ru(0001)", "note": "HfCp₂Cl₂ → C₁₀H₉Cl₂Hf* + H*, by C–H scission. Somewhere on its path inhibitors have moved across the face, with no barrier calculated for that.", "r²SCAN+rVV10": -0.39, "rev-vdW-DF2": -0.12, "optB88-vdW": -0.23}, {"member": "bare W(110)", "note": "HfCp₂Cl₂ → C₁₀H₉Cl₂Hf* + H*, by C–H scission. Its top is a constrained structure, and no saddle. Somewhere on its path inhibitors have moved across the face, with no barrier calculated for that.", "r²SCAN+rVV10": -0.01, "rev-vdW-DF2": 0.15, "optB88-vdW": -0.19}], "agreement": {"margin": 0.1, "all methods": {"on_each_member's_sign": {"agree": 3, "disagree": 1}, "on_each_pair's_order": {"agree": 5, "disagree": 0, "too_close_to_tell": 1}}, "rev-vdW-DF2 against r²SCAN+rVV10": {"on_each_member's_sign": {"agree": 3, "disagree": 0, "too_close_to_tell": 1}, "on_each_pair's_order": {"agree": 6, "disagree": 0}, "mean_difference": 0.17, "mean_absolute_difference_as_percent_of_the_mean_size": 18.2, "mean_absolute_difference_in_changes_between_members_as_percent_of_their_mean_size": 5.9}, "optB88-vdW against r²SCAN+rVV10": {"on_each_member's_sign": {"agree": 3, "disagree": 0, "too_close_to_tell": 1}, "on_each_pair's_order": {"agree": 5, "disagree": 0, "too_close_to_tell": 1}, "mean_difference": -0.16, "mean_absolute_difference_as_percent_of_the_mean_size": 25.7, "mean_absolute_difference_in_changes_between_members_as_percent_of_their_mean_size": 18.4}, "HSE06-D3(BJ) against r²SCAN+rVV10": {"on_each_member's_sign": {"agree": 2, "disagree": 0}, "on_each_pair's_order": {"agree": 1, "disagree": 0}, "mean_difference": -0.06, "mean_absolute_difference_as_percent_of_the_mean_size": 6.6, "mean_absolute_difference_in_changes_between_members_as_percent_of_their_mean_size": 23.2}, "ωB97M-V against r²SCAN+rVV10": {"on_each_member's_sign": {"agree": 2, "disagree": 0}, "on_each_pair's_order": {"agree": 1, "disagree": 0}, "mean_difference": -0.27, "mean_absolute_difference_as_percent_of_the_mean_size": 16.2, "mean_absolute_difference_in_changes_between_members_as_percent_of_their_mean_size": 18.9}}}, {"quantity": "the whole precursor's adsorption energy on the layer with one molecule missing, in eV", "methods_and_checks": ["Plane-wave PAW DFT on slabs in the DFT code. Learned potentials proposed the structures, r²SCAN+rVV10 converged them, and any other method is a single point on those. Energies have no zero-point terms. Each member has the fastest of its searched reactions, by transition-state theory at 250 °C and 10 Pa, so the sort can change along the series. A product can fall back until its by-product leaves, or until a further step uses it up, which is assumed to take a second. An H atom that splits off an arriving molecule on a metal is assumed not to return. The layer is one packing in a small periodic cell, on an ideal slab, and a missing molecule repeats in every cell. A real layer has a range of gaps, and boundaries and dirt, and can spread aside to make room. A co-reactant can also change it, as by hydrolysing a silane's remaining ligands. So these numbers don't say whether a real film grows. No barrier in a layer has been checked against a measurement. Forty cases on layers were searched again, from another seed and with twice the effort. In r²SCAN+rVV10, 76 bound states moved by 0.06 eV on average (5% of the binding), and three were lower by 0.2 to 0.9 eV. 126 reactions' tops moved by 0.15 eV (13% of their mean distance from the gas's level): 12 were lower by 0.2 to 1.3 eV, and 14 higher by 0.2 to 1.0. So the fastest rate at 250 °C moved over a hundredfold on 17 of 75 faces. Both searches share their potentials and their rules for sites, and can miss the same path. These are calculated steps on ideal slabs, and no forecast of whether or where a film grows, even where the methods agree. A rule that we built on such steps called 22 of 50 published cases of selective deposition rightly (44%), where always saying “no selectivity” gets 25."], "members": [{"member": "amorphous HfO₂ with 6.7 OH per nm²", "r²SCAN+rVV10": -1.06, "rev-vdW-DF2": -0.95, "optB88-vdW": -1.31, "HSE06-D3(BJ)": -1.33, "ωB97M-V": -1.24}, {"member": "amorphous SiO₂ with 4.1 OH per nm²", "r²SCAN+rVV10": -0.85, "rev-vdW-DF2": -0.76, "optB88-vdW": -1.11, "HSE06-D3(BJ)": -0.95, "ωB97M-V": -0.99}, {"member": "bare Ru(0001)", "r²SCAN+rVV10": -1.86, "rev-vdW-DF2": -1.45, "optB88-vdW": -1.51}, {"member": "bare W(110)", "r²SCAN+rVV10": -1.88, "rev-vdW-DF2": -1.59, "optB88-vdW": -1.7}], "agreement": {"margin": 0.1, "all methods": {"on_each_member's_sign": {"agree": 4, "disagree": 0}, "on_each_pair's_order": {"agree": 5, "disagree": 0, "too_close_to_tell": 1}}, "rev-vdW-DF2 against r²SCAN+rVV10": {"on_each_member's_sign": {"agree": 4, "disagree": 0}, "on_each_pair's_order": {"agree": 5, "disagree": 0, "too_close_to_tell": 1}, "mean_difference": 0.225, "mean_absolute_difference_as_percent_of_the_mean_size": 15.9, "mean_absolute_difference_in_changes_between_members_as_percent_of_their_mean_size": 29.3}, "optB88-vdW against r²SCAN+rVV10": {"on_each_member's_sign": {"agree": 4, "disagree": 0}, "on_each_pair's_order": {"agree": 5, "disagree": 0, "too_close_to_tell": 1}, "mean_difference": 0.005, "mean_absolute_difference_as_percent_of_the_mean_size": 18.4, "mean_absolute_difference_in_changes_between_members_as_percent_of_their_mean_size": 58.1}, "HSE06-D3(BJ) against r²SCAN+rVV10": {"on_each_member's_sign": {"agree": 2, "disagree": 0}, "on_each_pair's_order": {"agree": 1, "disagree": 0}, "mean_difference": -0.185, "mean_absolute_difference_as_percent_of_the_mean_size": 19.4, "mean_absolute_difference_in_changes_between_members_as_percent_of_their_mean_size": 81.0}, "ωB97M-V against r²SCAN+rVV10": {"on_each_member's_sign": {"agree": 2, "disagree": 0}, "on_each_pair's_order": {"agree": 1, "disagree": 0}, "mean_difference": -0.16, "mean_absolute_difference_as_percent_of_the_mean_size": 16.8, "mean_absolute_difference_in_changes_between_members_as_percent_of_their_mean_size": 19.0}}}, {"quantity": "the energy of the fastest reaction's top on the layer with one molecule missing, from the reactants, in eV", "methods_and_checks": ["Plane-wave PAW DFT on slabs in the DFT code. Learned potentials proposed the structures, r²SCAN+rVV10 converged them, and any other method is a single point on those. Energies have no zero-point terms. Each member has the fastest of its searched reactions, by transition-state theory at 250 °C and 10 Pa, so the sort can change along the series. A product can fall back until its by-product leaves, or until a further step uses it up, which is assumed to take a second. An H atom that splits off an arriving molecule on a metal is assumed not to return. The layer is one packing in a small periodic cell, on an ideal slab, and a missing molecule repeats in every cell. A real layer has a range of gaps, and boundaries and dirt, and can spread aside to make room. A co-reactant can also change it, as by hydrolysing a silane's remaining ligands. So these numbers don't say whether a real film grows. No barrier in a layer has been checked against a measurement. Forty cases on layers were searched again, from another seed and with twice the effort. In r²SCAN+rVV10, 76 bound states moved by 0.06 eV on average (5% of the binding), and three were lower by 0.2 to 0.9 eV. 126 reactions' tops moved by 0.15 eV (13% of their mean distance from the gas's level): 12 were lower by 0.2 to 1.3 eV, and 14 higher by 0.2 to 1.0. So the fastest rate at 250 °C moved over a hundredfold on 17 of 75 faces. Both searches share their potentials and their rules for sites, and can miss the same path. These are calculated steps on ideal slabs, and no forecast of whether or where a film grows, even where the methods agree. A rule that we built on such steps called 22 of 50 published cases of selective deposition rightly (44%), where always saying “no selectivity” gets 25."], "members": [{"member": "amorphous HfO₂ with 6.7 OH per nm²", "note": "O–H* + HfCp₂Cl₂ → O–Hf(C₅H₅)₂Cl* + HCl. Its top is a constrained structure, and no saddle.", "r²SCAN+rVV10": 0.42, "rev-vdW-DF2": 0.7, "optB88-vdW": 0.3, "HSE06-D3(BJ)": 0.23, "ωB97M-V": 0.28}, {"member": "amorphous SiO₂ with 4.1 OH per nm²", "note": "O–H* + HfCp₂Cl₂ → O–Hf(C₅H₅)₂Cl* + HCl.", "r²SCAN+rVV10": 0.69, "rev-vdW-DF2": 0.8, "optB88-vdW": 0.42, "HSE06-D3(BJ)": 0.68, "ωB97M-V": 0.57}, {"member": "bare Ru(0001)", "note": "HfCp₂Cl₂ → Hf(C₅H₅)₂Cl* + Cl*. Its top is a constrained structure, and no saddle.", "rev-vdW-DF2": -0.95, "optB88-vdW": -1.23}, {"member": "bare W(110)", "note": "HfCp₂Cl₂ → Hf(C₅H₅)₂Cl* + Cl*. It's taken to have no barrier, which DFT didn't test."}]}]}